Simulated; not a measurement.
{"property": "ideal shear strength", "host": "Ag3Sn", "host_structure": "D0a", "load": "shear on (0 1 0) along [1 0 0]", "series": ["Ideal strengths of D0a Ag3Sn", "The ideal strength of D0a crystals in shear on (0 1 0) along [1 0 0]"], "definition": "The crystal's (0 1 0) planes, whose normal is z, are sheared evenly towards [1 0 0], which is x, with its atoms and the other five stresses relaxed. The ideal strength is the first peak of the true stress against the engineering strain, along a path that keeps the cell's periodicity and the symmetry that the load leaves. It is an upper bound for a crystal with no defects, and real ones usually fail far below it.", "method": "r²SCAN, PBEsol and RPBE each relaxed the crystal and followed its own path, in VASP 6.6.1 (a patched build), in a cell of 8 atoms with 648 k-points and Methfessel–Paxton smearing of 0.2 eV. All values are from plane waves to 600 eV and the PAW datasets Ag_sv_GW and Sn_d_GW. Stresses were corrected for the basis's Pulay stress. An optimiser of ours relaxed whatever the load's symmetry leaves free, until what was left should change the stress by about 1% or 0.02 GPa, though a point, even the peak, can be some 6% high where the crystal is about to give way. The highest point was then nudged, within that symmetry, and relaxed again more tightly. A fall of under 2% or 0.12 GPa isn't counted as a peak. The peak is the highest calculated point, so its strain can be off by half a step, and its stress can be about 2% low. The runs had no spin. r²SCAN's path was tested near its highest stress, and further back if it was unstable there. The test took the phonons by finite displacements (Phonopy), at the 2 wavevectors of a supercell of 16 atoms with 128 k-points, and long waves in every direction from the elastic constants under that stress. It misses instabilities at other wavevectors, and any that has healed by that strain. Wavevectors are in the conventional cell's reciprocal vectors. There is no spin–orbit coupling, zero-point motion or temperature.", "known_errors": "On the cases calculated so far, the main method missed its check against published measurements, most of them taken from abstracts or at second hand: a crystal's lowest limit in shear differed from the stress at an indenter's first pop-in by 38% (1.9 GPa) at the median of 22 crystals, and was the higher in 12, and the order was right in 83% of the pairs whose measurements differ by over 30%. In a sample of cases, a finer k-mesh with less smearing moved most peaks by under 1%, but several metals' by up to 7%. Where a curve pauses, the mesh can also decide whether that pause counts as the first peak, and so change the value severalfold. Single points in a second code, our DFT code, on the same structures gave most peak stresses within 2%, and all over 1 GPa within 6%. A metal's first slope is less certain than its peak. ", "peak_stress_GPa": {"r2SCAN": 2.66, "PBEsol": 2.74, "RPBE": 1.94}, "agreement": "The methods span 0.8 GPa, or 33% of their mean size.", "strain_at_the_peak_percent": {"r2SCAN": 12.1, "PBEsol": 12.0, "RPBE": 12.2}, "how_the_path_ends": {"r2SCAN, PBEsol and RPBE": "The stress passes through a smooth peak."}, "earlier_instability": "In r²SCAN no tested phonon or long wave is clearly unstable at a strain of 10.5%, where the stress is 98% of its highest.", "peak_stress_over_modulus_under_this_load_r2SCAN": 0.083, "unstrained_crystal": {"space_group": "Pmmn (59)", "conventional_cell_to_which_the_indices_refer": {"r2SCAN": {"a_ang": 6.041, "b_ang": 4.814, "c_ang": 5.19}, "PBEsol": {"a_ang": 5.95, "b_ang": 4.762, "c_ang": 5.133}, "RPBE": {"a_ang": 6.18, "b_ang": 4.938, "c_ang": 5.313}}, "modulus_under_this_load_from_the_elastic_constants_r2SCAN_GPa": 32, "the_same_from_a_parabola_through_the_path's_first_three_points_r2SCAN_GPa": 32, "structure_r2SCAN": {"cell_ang": [[0.0, 0.0, 4.814], [6.041, 0.0, 0.0], [0.0, 5.19, 0.0]], "atoms_ang": ["Ag 0.000 3.499 2.407", "Ag 3.020 1.691 0.000", "Ag 1.514 4.342 0.000", "Ag 4.527 4.342 0.000", "Ag 1.506 0.848 2.407", "Ag 4.534 0.848 2.407", "Sn 0.000 1.718 0.000", "Sn 3.020 3.472 2.407"]}}, "path_r2SCAN": {"columns": ["strain_percent", "stress_GPa", "energy_meV_per_atom", "volume_change_percent", "strain_along_z_percent", "the_Ag–Sn_bond_that_stretches_most_ang"], "rows": ["0.0 | 0.0 | 0.0 | 0.0 | 0.0 | 2.97", "1.4 | 0.45 | 0.4 | 0.0 | 0.0 | 2.988", "3.5 | 1.1 | 2.3 | 0.1 | 0.2 | 3.018", "7.0 | 2.07 | 9.0 | 0.2 | 0.7 | 3.077", "8.8 | 2.4 | 13.6 | 0.4 | 1.1 | 3.11", "9.6 | 2.53 | 16.3 | 0.4 | 1.4 | 3.128", "10.5 | 2.6 | 19.0 | 0.5 | 1.6 | 3.146", "12.1 | 2.66 | 24.0 | 0.7 | 2.2 | 3.18", "14.0 | 2.59 | 29.9 | 0.9 | 2.9 | 3.222", "17.5 | 2.38 | 40.2 | 1.2 | 4.1 | 3.301"]}, "tests_of_stability_r2SCAN": {"columns": ["strain_percent", "lowest_phonon", "stiffness_of_the_softest_long_wave_GPa"], "rows": ["10.5 | 1.43 THz at Γ | 5.6"]}, "path_PBEsol_strain_percent_and_stress_GPa": "0.0 0.0; 1.4 0.47; 3.5 1.16; 7.0 2.19; 8.8 2.53; 9.6 2.66; 10.5 2.72; 12.0 2.74; 14.0 2.69; 17.5 2.49", "path_RPBE_strain_percent_and_stress_GPa": "0.0 0.0; 1.4 0.35; 3.5 0.87; 7.0 1.56; 8.8 1.79; 9.6 1.88; 10.5 1.91; 12.2 1.94; 14.0 1.91; 17.5 1.78", "at_the_highest_stress_r2SCAN": {"space_group": "P2/c (13)", "stresses_xx_yy_zz_yz_xz_xy_GPa_tension_positive": [0.0, -0.01, -0.01, 0.0, 2.66, 0.0], "bonds_in_the_cell_with_their_lengths_unstrained_and_here_ang": ["4 Ag–Ag: 2.97 to 3.18", "4 Ag–Sn: 2.97 to 3.18", "4 Ag–Ag: 2.94 to 2.95", "4 Ag–Sn: 2.99 to 3.00", "4 Ag–Ag: 3.05 to 3.04", "4 Ag–Sn: 3.03 to 3.02", "4 Ag–Sn: 2.98 to 2.97", "3 more sets", "2 Ag–Ag: 3.01 to 2.97", "4 Ag–Ag: 2.97 to 2.89", "4 Ag–Sn: 2.97 to 2.89"], "structure": {"cell_ang": [[0.583, 0.0, 4.919], [5.955, 0.0, 0.0], [0.0, 5.186, 0.0]], "atoms_ang": ["Ag 0.292 3.458 2.460", "Ag 2.977 1.728 0.000", "Ag 1.494 4.381 -0.001", "Ag 4.461 4.381 0.001", "Ag 1.775 0.805 2.460", "Ag 4.763 0.805 2.459", "Sn 0.000 1.759 0.000", "Sn 3.269 3.427 2.460"]}}, "run_times": ["r²SCAN relaxation of the crystal, in VASP (8 atoms): 1,556 s on 32 vCPUs (AMD EPYC).", "r²SCAN relaxations along the path, in VASP, 3 runs (8 atoms): 1,509 to 2,096 s each on 32 vCPUs (AMD EPYC, Intel Xeon).", "r²SCAN phonons and stiffness of the unstrained crystal, in VASP (32 atoms): 25,484 s on 32 vCPUs (AMD EPYC).", "r²SCAN phonons and stiffness of the strained crystal, in VASP (16 atoms): 14,534 s on 32 vCPUs (AMD EPYC).", "PBEsol relaxation of the crystal, in VASP (8 atoms): 314 s on 32 vCPUs (AMD EPYC).", "PBEsol relaxations along the path, in VASP, 3 runs (8 atoms): 1,333 to 1,483 s each on 32 vCPUs (AMD EPYC, Intel Xeon).", "RPBE relaxation of the crystal, in VASP (8 atoms): 453 s on 32 vCPUs (AMD EPYC).", "RPBE relaxations along the path, in VASP, 3 runs (8 atoms): 1,050 to 1,628 s each on 32 vCPUs (AMD EPYC)."]}